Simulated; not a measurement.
{"reaction": "TiH3Br + AlH3 → TiH4 + AlH2Br", "what": "Exchange of ligands in the gas: Br on Ti changes places with H on the Al of AlH3.", "about": "One reaction of two uncharged molecules in the gas. The first is a precursor for atomic layer or chemical vapour deposition, a fragment of one or the product of its earlier exchanges, and the other a co-reactant, etchant, by-product or radical that it may meet. Such reactions run where doses overlap, and are only analogues of those on a surface. The reaction was listed by rule, so the same pair may react faster in another way, and its molecules may never have been made. Each is taken as a monomer, though some, such as BH3 and many of Al's, dimerise. Formulas show which atoms are joined, and no multiple bonds.", "method": {"program": "PySCF 2.15.1, in Gaussian basis sets with density fitting. Elements beyond Kr have scalar-relativistic core potentials, and lighter ones no relativity.", "search": "The learned potential OrbMol-v2 searched each molecule's shapes, conformers and spins. It sought the path from random guesses with the bonds half made, and by drawing the free molecules together, and followed each saddle down on both sides. Isomers of one complex are taken to interconvert freely.", "structures": "The lowest few forms of each molecule and the lowest path's saddles were relaxed in ωB97X-D3(BJ), in def2-TZVP with def2-SVP on C and H. So were that path's intermediates, and the reactants' complex and the deepest one where the potential binds them by over 34 kJ/mol, in one whole spin. That functional also gave the harmonic vibrations (by finite differences), the dipoles, the Mayer bond orders and the Hirshfeld charges, whose free atoms are spherical, spin-restricted Hartree–Fock ones.", "energies": "Single points on those structures in def2-TZVPD, with no counterpoise correction. ωB97M-V is the main method, and each molecule has the spin that is lowest in it. Open shells are unrestricted, and so is a singlet saddle, pair's complex or molecule with a partly filled d shell, where ωB97X-D3(BJ) finds that lower. Those states were tested for stability only in that functional, from which the others start. The d⁰ molecules of Cr, Ru and Os were tested too, unless a doubt says otherwise, but are taken as open shells only where all four functionals prefer that by 8 kJ/mol or more, since exact exchange favours it. Other singlet molecules are restricted and untested. r²SCAN has no exact exchange, and usually puts barriers too low. Spin–orbit coupling is left out, but for the levels of free O, OH and halogen atoms, which are from separate first-order PBE0 runs in our DFT code.", "CCSD(T)": "On restricted Hartree–Fock orbitals with a frozen core, in def2-TZVPP, plus MP2's change on going to def2-QZVPP. It isn't extrapolated to a complete basis. Transition metals' outer s and p shells, and the d shells of Ga to Br and In to I, are correlated in these valence bases with no counterpoise correction, which overbinds their saddles and complexes (by up to 26 kJ/mol, or 39%, in a few tests in MP2).", "thermal_terms": "Ideal gases at 1 bar, of rigid rotors with unscaled harmonic vibrations, each in one conformer. The entropy of modes under about 100 cm⁻¹ is damped by Grimme's formula. All the methods share these terms.", "rates": "Transition-state theory from the free reactants over each saddle, with Eckart's tunnelling. That is in series with their meeting, as hard spheres 5 Å across, and with the products' parting, by detailed balance with such a meeting (or for a single product, with its falling apart at kT/h). They're forward rates, in the limit of high pressure, with any complex in a steady state. An error of 10 kJ/mol changes one eightfold at 300 °C. The shared entropies' error can be tenfold too, and isn't in the spread."}, "known_errors": ["Against measurements on small molecules, ωB97M-V missed three of our five marks. Its reaction enthalpies are off by 7 kJ/mol on average (8%) in 27 cases with no transition metal, which passed, and by 20 (24%) in 14 with one, which missed. Its 16 rates of abstraction are off threefold on average, which passed. Its 12 other rates are off twentyfold, and their changes between like cases by 106%, which missed. The worst are its only two of transition metals: Ti(NMe2)4 with NH3 is ten million times too slow, for no known reason, and Fe(CO)4 with H2, which changes spin, 20,000 times too fast. Its 20 activation energies are off by 7 kJ/mol (42%), which missed. In that order CCSD(T), which lacks that Ti case, is off by 6%, 16%, elevenfold, eightfold and 21%. Four more cases have no calculated rate. Nearly all the rates are of silanes and germanes, and none is of Mo, W, Ru, Rh or Ir, nor of an exchange between centres, a silylation, an addition to an oxo or a transfer of O.", "In 47 random cases with a rate, most of them small, a separate search from other random starts gave one over ten times higher in 1 (2%), by 300,000 times, and over ten times lower in 2.", "DFT refines only the potential's lowest saddle for a stage, unless that fails. "], "molecules": {"TiH3Br": {"spin": "singlet", "reacting_bonds": ["Ti–Br 2.31 Å, order 1.13"], "dipole_D": 0.68, "symmetry_number": 3}, "AlH3": {"spin": "singlet", "reacting_bonds": ["Al–H 1.59 Å, order 0.95"], "charges_e": ["Al +0.49"], "dipole_D": 0.0, "symmetry_number": 6}, "TiH4": {"spin": "singlet", "reacting_bonds": ["Ti–H 1.69 Å, order 0.97"], "dipole_D": 0.0, "symmetry_number": 12}, "AlH2Br": {"spin": "singlet", "reacting_bonds": ["Al–Br 2.25 Å, order 1.18"], "charges_e": ["Al +0.49"], "dipole_D": 1.27, "symmetry_number": 2}}, "reaction_enthalpy_at_298_K_kJ_mol": {"ωB97M-V": 44.3, "PW6B95-D3(BJ)": 51.9, "PBE0-D3(BJ)": 51.2, "r²SCAN-D4": 56.2, "CCSD(T)": 59.2, "range": "14.9 kJ/mol, 28% of their mean size", "signs": "agree"}, "of_which_zero_point_kJ_mol": -0.8, "reaction_entropy_at_298_K_J_mol_K": -2.1, "ωB97M-V_reaction_free_energy_at_1_bar_kJ_mol": {"100 °C": 45.1, "200 °C": 45.3, "300 °C": 45.5, "400 °C": 45.6}, "paths": [{"whole_spin": "singlet", "tries": 64, "path": "The lowest found. A lower one may exist.", "stages": [{"no_barrier": "On the potential the free reactants can fall together into the products' complex with no barrier. ωB97X-D3(BJ) single points at 25 places on that approach, from +0 to -142 kJ/mol over those molecules in their lowest spins, show none over 4 kJ/mol, though one between two of them wouldn't show, and that functional and basis tend to bind more than ωB97M-V does."}], "lowest_complexes_found": [{"what": "the reactants' complex", "enthalpy_over_the_free_reactants_at_298_K_kJ_mol": {"ωB97M-V": -177.1, "PW6B95-D3(BJ)": -194.4, "PBE0-D3(BJ)": -195.6, "r²SCAN-D4": -193.5, "range": "18.5 kJ/mol, 10% of their mean size", "signs": "agree"}, "entropy_at_298_K_J_mol_K": -144.4, "parting": ["Ti–Br 2.34 Å, order 1.10", "Al–H 1.68 Å, order 0.59"], "forming": ["Ti–H 1.90 Å, order 0.38", "Al–Br 4.47 Å, order 0.00"], "other_bonds_between_the_two": ["Ti–Al 2.46 Å, order 0.62", "Ti–H 1.95 Å, order 0.31", "H–Al 1.68 Å, order 0.59"], "charge_on_the_first_reactants_atoms_e": -0.17}]}], "rates": {"no_saddle": "The methods enter only by the reaction's free energy, so their agreement says nothing of the rate's error.", "°C": [100, 200, 300, 400], "log10_rate_constant_cm3_per_molecule_and_s": {"ωB97M-V": [-15.7, -14.4, -13.5, -12.8], "PW6B95-D3(BJ)": [-16.8, -15.2, -14.2, -13.4], "PBE0-D3(BJ)": [-16.7, -15.1, -14.1, -13.4], "r²SCAN-D4": [-17.4, -15.7, -14.6, -13.8], "CCSD(T)": [-17.8, -16.0, -14.8, -14.0], "range": [2.1, 1.6, 1.3, 1.2]}, "ωB97M-V_log10_chance_per_collision": [-6.4, -5.1, -4.2, -3.6], "ωB97M-V_limited_at_300_°C_by": "the products' parting, so this is only a ceiling, and the need to line up can make the real rate far lower"}, "doubts": ["Some of these results are doubtful; see the notes after them."], "notes_on_the_results": {"doubts": ["At 100 °C and 1 bar a complex's free energy in ωB97M-V is 123 kJ/mol under both the free reactants' and the products'. So once collisions have cooled it the pair can be held there, and the products may come far more slowly than this rate, which counts only free reactants."]}, "run_times": ["search over shapes, conformers and spins, with the learned potential OrbMol-v2, 4 runs (4 to 5 atoms): 13 to 17 s each on 4 vCPUs (AMD EPYC, Intel Xeon).", "ωB97X-D3(BJ) relaxations and vibrations, and single points in four functionals, in PySCF, 4 runs (4 to 5 atoms): 15 to 61 s each on 4 vCPUs (AMD EPYC).", "search for a reaction's path, with the learned potential OrbMol-v2 (9 atoms): 221 s on 16 vCPUs (AMD EPYC).", "ωB97X-D3(BJ) single points along a path, in PySCF (9 atoms): 160 s on 8 vCPUs (AMD EPYC).", "ωB97X-D3(BJ) relaxation of a complex, its vibrations, and single points in four functionals, in PySCF (9 atoms): 155 s on 8 vCPUs (AMD EPYC).", "CCSD(T) in a triple-zeta basis, and MP2 in that and a quadruple-zeta one, in PySCF, 4 runs (4 to 5 atoms): 7 to 130 s each on 4 vCPUs (AMD EPYC)."]}